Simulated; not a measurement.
{"film": "amorphous In–Ga–Zn oxide (In:Ga:Zn = 5:1:3)", "defect": "an added N₂ molecule", "series": "N₂ molecules in amorphous In–Ga–Zn oxide (In:Ga:Zn = 5:1:3), from site to site", "method": "Plane-wave PAW DFT in our DFT code, at the one k-point (¼, ¼, ¼) and at the film's own fixed lattice. r²SCAN found the structures, with the middle of a smooth cutoff at 330 eV in the searches and then at 540 eV. HSE06, DD-PBE0 and HISS are single points at those structures, at 510 eV. DD-PBE0 has 1/ε∞ = 0.255 of exact exchange, by the film's calculated ε∞, and HISS is a double range-separated hybrid. An even number of electrons was relaxed without spin, and then tested for a lower magnetic state in r²SCAN, but not in the hybrids. \"HSE06, relaxed\" is no single point, but has each structure converged again in HSE06. At each charge DFT relaxed starting structures about the site. Where a first round of those gave a form of the wanted sort, with an even number of electrons, a learned potential proposed more. The lowest form of that sort was taken, which needn't be the lowest in the cell. Where hops were searched, it then settled, step by step, into any lower minimum that it reaches with its charge kept, either over less than 0.2 eV or, if that minimum is no hop away, by a way no higher than its lowest hop. The film wasn't annealed about it. Only whole, neutral N₂ was searched. The first starts lay within about 3.5 Å of the chosen O, and were followed wherever they relaxed to. No dispersion correction was added, which would lower a molecule's energy in the film. Its turning and rattling are treated as harmonic vibrations, which is crude in a wide void. A hop moves the defect by over 1.5 Å, or changes which anions are bonded to each other. It keeps its charge all the way, and in r²SCAN has a barrier back of at least 0.15 eV. Ways on which the charge leaves for a band weren't aimed at, and don't count. A hop may only cross the void that it's in, and leaving that can take several times as much, so the lowest doesn't show how mobile it is. It starts beside its cell's widest void, so the barriers to leaving that are probably higher than those between narrower places. A hop's barrier is r²SCAN's highest saddle over the start, with no zero-point energy or correction for images. Where it has several, those within 0.1 eV of that one were tested too, and some lower ones, as where its prefactor is large. Its rate adds the waiting time over any of them that lengthens the wait by a quarter or more in some method. An untested one may still be the slowest. A rate is along that one way, and counts no time in any minimum but the start. A hop's end may fall further. A single hop may be undone, so these aren't the activation energies of diffusion. Climbing-image nudged elastic bands (NEBs) ran towards the likeliest neighbouring minima. A saddle was sought at each hump, and any that converged was relaxed down both sides, until saddles, or NEBs with no hump, joined the two ends, or a few rounds had run. The lowest hops found are given, with each sort of end in turn. Rates are from harmonic transition-state theory with quantum modes and no thermal expansion, times Skodje and Truhlar's tunnelling factor for a parabolic barrier. A prefactor is one saddle's rate divided by exp(−barrier/kT), so it includes the zero-point energy, which the barrier leaves out. Every method's rate has r²SCAN's prefactor, in which any other mode within 15 cm⁻¹ of zero counts as 15. The modes are the whole cell's, at the lower cutoff. Structures and charges are r²SCAN's. A way that was still unjoined after a few rounds of NEBs was dropped, unless those put it under every joined hop, in which case more were run. In, Ga and Zn count as bonded to O, F or N within 2.65, 2.35 and 2.5 Å, and to Cl within 0.35 more. Two anions are bonded within 2.1 Å, or 2.3 with Cl. A metal's count of O leaves out an added O₂. Its bond to O is broken or made if it passes that length by 0.15 Å on both sides.", "film's_making": "The film is modelled by 6 cubic, periodic and stoichiometric cells of 168 atoms, with no surface and no hydrogen of their own. A learned potential cooled each from a melt, at 10 K/ps from 1,900 to 700 K, at no pressure. 2 more of this film's cells were dropped for beginning to crystallise. r²SCAN relaxed the cells to zero pressure, though a cube keeps a shear stress of about 1 GPa, and aged them: it put a vacancy (neutral, and +2) or a proton at each O, or a hydride beside each metal atom, relaxed, undid that and relaxed again, and kept any form that was over 0.04 eV lower with no O–O or metal–metal bond. A wider search can still find lower ones. A sputtered or ALD film isn't made so, and its structure may differ.", "known_errors": "At 14 sites of seven such defects in two compositions, r²SCAN's search was repeated with about twice the starts and paths. Two, of F and Cl in an O's place, found lower starts and hadn't ended. Of the others' 14 lowest barriers, eight stayed within 0.05 eV, and six fell, by 3 to 23%, so a lower hop is often missed. Converged again in cells four times as large, in r²SCAN at the lower cutoff, 13 barriers moved by 0.06 eV (root mean square; 4% of their mean), and one of them by about 20%. Another, which moves 26 atoms, didn't converge there. At the same structures, 94 r²SCAN barriers, none of them O₂'s, differed in VASP by 0.05 eV (root mean square; 4% of their mean), and the oxide ion's by 9%. Against the RPA at the same structures, 131 barriers of F, Cl, N₂ and the oxide ion differed by 8% in r²SCAN, 4% in HSE06, 5% in DD-PBE0 and 14% in HISS (root mean squares, over their mean of 1.3 eV). These defects' prefactors weren't tested, and nor was the harmonic approximation.", "lab_check": "We know of no measured barrier or rate that is surely this defect's, so these values are unchecked.", "cell": {"atoms": "In40 Ga8 Zn24 O96", "side_Å": 12.96, "film's_density_g/cm³": 6.31}, "site": "cell 3, site 89, an O that was chosen beside its cell's widest void", "charges": [{"charge": "0", "start": {"it_is": "an N₂ molecule", "bonds": ["N–N at 1.097 Å"], "its_anions": [{"atom": "N", "its_metals_(and_how_many_O_each_has)": "In at 2.63 Å (5 O)", "Bader_charge_e": -0.07}, {"atom": "N", "its_metals_(and_how_many_O_each_has)": "Zn at 2.14 Å (4 O)", "Bader_charge_e": -0.09}]}, "search": "12 relaxations at neighbouring places, 12 NEBs and 4 saddles, some of which may be the same", "hops": [{"hop": "N₂ moves to another place", "its_move_Å": 3.37, "saddles_on_the_way": 1, "film's_change": {"furthest_move": "N by 3.63 Å", "move_over_0.5_Å": "2 N and 1 O", "bonds_broken": "2 In–O", "bonds_made": "1 In–O"}, "saddle": {"its_unstable_mode_moves_most": "N", "bonds": ["N–N at 1.105 Å"], "its_anions": [{"atom": "N", "its_metals_(and_how_many_O_each_has)": "Zn at 2.14 Å (3 O)", "Bader_charge_e": -0.15}, {"atom": "N", "its_metals_(and_how_many_O_each_has)": "none", "Bader_charge_e": -0.02}], "atoms_within_3.5_Å_of_the_moving_N_xyz": "N 0.00 0.00 0.00; N -0.30 -1.00 -0.37; Zn 1.78 -0.67 0.98; O -1.26 -0.12 2.09; O 2.38 -0.50 -0.88; O -1.85 1.91 -0.55; In -1.24 1.86 1.59; Zn -2.04 0.53 -1.84; O -0.86 -0.88 -2.65; Zn -2.55 -1.14 1.06; In 1.35 -0.88 -2.62; O 1.23 -2.54 1.33; O 1.53 1.85 2.00; O -3.02 -0.94 -0.94; O -1.66 -2.84 0.88", "imaginary_wavenumber_cm⁻¹": 63}, "end": {"it_is": "an N₂ molecule", "bonds": ["N–N at 1.101 Å"], "its_anions": [{"atom": "N", "its_metals_(and_how_many_O_each_has)": "In at 2.47 Å (5 O)", "Bader_charge_e": -0.07}, {"atom": "N", "its_metals_(and_how_many_O_each_has)": "Zn at 2.35 Å (4 O)", "Bader_charge_e": -0.11}]}, "end_over_the_start_eV": {"r²SCAN": 0.9, "HSE06": 0.88, "DD-PBE0": 0.89, "HISS": 0.89, "HSE06, relaxed": 0.86}, "barrier_eV": {"r²SCAN": 1.11, "HSE06": 1.08, "DD-PBE0": 1.08, "HISS": 1.02, "HSE06, relaxed": 1.09}, "barrier's_range_across_methods": {"eV": 0.1, "percent_of_their_mean": 9}, "zero-point_change_eV": 0.04, "rates": {"100 °C": {"prefactor_THz": 0.19, "log10_of_the_rate_per_second": {"r²SCAN": -3.8, "HSE06": -3.3, "DD-PBE0": -3.3, "HISS": -2.5, "HSE06, relaxed": -3.4}, "range_in_decades": 1.3}, "250 °C": {"prefactor_THz": 0.22, "log10_of_the_rate_per_second": {"r²SCAN": 0.6, "HSE06": 0.9, "DD-PBE0": 0.9, "HISS": 1.5, "HSE06, relaxed": 0.8}, "range_in_decades": 0.9}, "400 °C": {"prefactor_THz": 0.23, "log10_of_the_rate_per_second": {"r²SCAN": 3.0, "HSE06": 3.3, "DD-PBE0": 3.3, "HISS": 3.7, "HSE06, relaxed": 3.2}, "range_in_decades": 0.7}}}], "barriers_of_the_other_hops_that_were_found,_in_r²SCAN_at_the_lower_cutoff_eV": [2.08]}], "note_on_the_runs": "A run of rough relaxations has up to four, with the time of all and the steps of the longest.", "run_times": ["rough r²SCAN relaxations of a search, in our DFT code, 3 runs (170 atoms): 817 to 2,449 s each on 4 vCPUs (AMD EPYC, Intel Xeon).", "rough r²SCAN bands, with their saddles and descents, in our DFT code, 12 runs (170 atoms): 198 to 4,523 s each on 4 vCPUs (AMD EPYC, Intel Xeon).", "r²SCAN saddle search and single point, in our DFT code (170 atoms): 470 s on 8 vCPUs (Intel Xeon).", "single points in HSE06, DD-PBE0, HISS, with the search for lower states, in our DFT code, 2 runs (170 atoms): 39 to 49 s each on one H100.", "HSE06 saddle search and single point, in our DFT code (170 atoms): 37 s on one H100.", "r²SCAN relaxation and single point, in our DFT code (170 atoms): 293 s on 8 vCPUs (AMD EPYC).", "HSE06 relaxation and single point, in our DFT code (170 atoms): 26 s on one H100.", "the whole cell's rough r²SCAN force constants, by finite differences, in our DFT code, 2 runs (170 atoms): 215 to 216 s each on one H100."]}